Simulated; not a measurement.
{"series": "Single impacts of Ar on bare Si(100), with buckled dimers (p(2×2)), after adding 10.2 Cl per nm², along the normal, aimed at point 1 of an evenly scattered sequence", "what_changes": "the impact's energy", "about": "These values are gathered from the members' own records, and the series may have further members that aren't given here. A pair of members is compared in the methods that have both. The methods disagree on it if two put it in opposite orders, each by more than any stated margin, and it's otherwise too close to tell if one is within that margin. Signs are counted likewise. A percentage is null where the mean size is within the margin. Agreement between methods doesn't show that they're right.", "quantities": [{"quantity": "the share of its energy that the projectile takes away, in %", "methods_and_checks": ["Each value is from one trajectory of a neutral atom into a slab at rest, by Born–Oppenheimer dynamics in VASP in the functional that is named. It hasn't been checked against measurements. The periodic cells are small, which can change what leaves and the damage. Such cells were tested against much larger ones with Ar, on a learned potential. Where either cell lost an atom off its top, both lost as many in about 70%. The counts of broken bonds differed by 28% of their mean. Bonds are judged by distance."], "members": [{"member": "15 eV", "note": "In r²SCAN: The Ar is reflected, and keeps 0.81 eV (5.4% of its energy). Nothing else leaves within 643 fs. Once relaxed, atoms of the slab that have moved by over 1 Å: 1 Si and 1 Cl (the deepest began 2.3 Å beneath the host's top). The furthest move is 1.24 Å. Bonds between its remaining atoms that are broken: 1 Si–Si and 1 Si–Cl. New ones: 2 Si–Cl (2.13 to 2.43 Å). Its own record lists a doubt.", "r²SCAN": 5.4}, {"member": "25 eV", "note": "In r²SCAN: The Ar is reflected, and keeps 2.09 eV (8.4% of its energy). Nothing else leaves within 506 fs. Once relaxed, atoms of the slab that have moved by over 1 Å: 3 Cl (the deepest began 3.0 Å beneath the host's top). The furthest move is 3.84 Å. Bonds between its remaining atoms that are broken: 1 Si–Cl. New ones: 2 Si–Cl (2.33 to 2.35 Å).", "r²SCAN": 8.4}, {"member": "35 eV", "note": "In r²SCAN: The Ar is reflected, and keeps 1.28 eV (3.6% of its energy). Nothing else leaves within 702 fs. Once relaxed, atoms of the slab that have moved by over 1 Å: 1 Si and 3 Cl (the deepest began 2.8 Å beneath the host's top). The furthest move is 2.43 Å. Bonds between its remaining atoms that are broken: 1 Si–Cl and 1 Si–Si. New ones: 2 Si–Cl (2.16 to 2.28 Å). Its own record lists a doubt.", "r²SCAN": 3.6}, {"member": "50 eV", "note": "In r²SCAN: The Ar is reflected, and keeps 1.41 eV (2.8% of its energy). Nothing else leaves within 704 fs. Once relaxed, atoms of the slab that have moved by over 1 Å: 4 Si and 3 Cl (the deepest began 5.3 Å beneath the host's top), of which 1 took a like atom's place (1 with no change of bonds, as when a group turns). The furthest move is 3.97 Å. Bonds between its remaining atoms that are broken: 7 Si–Si and 1 Si–Cl. New ones: 6 Si–Si and 1 Si–Cl (2.05 to 2.56 Å). Its own record lists a doubt.", "r²SCAN": 2.8}]}, {"quantity": "the projectile's greatest depth beneath the host's highest atom, in Å", "methods_and_checks": ["Each value is from one trajectory of a neutral atom into a slab at rest, by Born–Oppenheimer dynamics in VASP in the functional that is named. It hasn't been checked against measurements."], "members": [{"member": "15 eV", "note": "Its own record lists a doubt.", "r²SCAN": 2.97}, {"member": "25 eV", "r²SCAN": 4.12}, {"member": "35 eV", "note": "Its own record lists a doubt.", "r²SCAN": 4.49}, {"member": "50 eV", "note": "Its own record lists a doubt.", "r²SCAN": 6.0}]}, {"quantity": "the greatest kinetic energy of any of the slab's atoms, in eV", "methods_and_checks": ["Each value is from one trajectory of a neutral atom into a slab at rest, by Born–Oppenheimer dynamics in VASP in the functional that is named. It hasn't been checked against measurements."], "members": [{"member": "15 eV", "note": "Its own record lists a doubt.", "r²SCAN": 3.47}, {"member": "25 eV", "r²SCAN": 5.42}, {"member": "35 eV", "note": "Its own record lists a doubt.", "r²SCAN": 6.4}, {"member": "50 eV", "note": "Its own record lists a doubt.", "r²SCAN": 6.78}]}, {"quantity": "the potential energy at the step with the greatest force on the projectile, in eV", "methods_and_checks": ["Single points in VASP on structures from one r²SCAN trajectory for each member, counted from the slab at rest and the projectile far away. All the methods share those structures, and what an impact leaves is partly chance, so their agreement doesn't make a jump between members a trend. No such energy has been checked against a measurement."], "members": [{"member": "15 eV", "note": "Its own record lists a doubt.", "r²SCAN": 3.85, "r²SCAN+rVV10": 3.71, "PBEsol": 3.49, "RPBE": 4.17}, {"member": "25 eV", "r²SCAN": 7.1, "r²SCAN+rVV10": 6.92, "PBEsol": 6.46, "RPBE": 7.57}, {"member": "35 eV", "note": "Its own record lists a doubt.", "r²SCAN": 8.89, "r²SCAN+rVV10": 8.7, "PBEsol": 8.14, "RPBE": 9.36}, {"member": "50 eV", "note": "Its own record lists a doubt.", "r²SCAN": 10.74, "r²SCAN+rVV10": 10.55, "PBEsol": 9.88, "RPBE": 11.18}], "agreement": {"margin": 0.2, "all methods": {"on_each_member's_sign": {"agree": 4, "disagree": 0}, "on_each_pair's_order": {"agree": 6, "disagree": 0}}, "r²SCAN+rVV10 against r²SCAN": {"on_each_member's_sign": {"agree": 4, "disagree": 0}, "on_each_pair's_order": {"agree": 6, "disagree": 0}, "mean_difference": -0.175, "mean_absolute_difference_as_percent_of_the_mean_size": 2.3, "mean_absolute_difference_in_changes_between_members_as_percent_of_their_mean_size": 0.7}, "PBEsol against r²SCAN": {"on_each_member's_sign": {"agree": 4, "disagree": 0}, "on_each_pair's_order": {"agree": 6, "disagree": 0}, "mean_difference": -0.652, "mean_absolute_difference_as_percent_of_the_mean_size": 8.5, "mean_absolute_difference_in_changes_between_members_as_percent_of_their_mean_size": 7.2}, "RPBE against r²SCAN": {"on_each_member's_sign": {"agree": 4, "disagree": 0}, "on_each_pair's_order": {"agree": 6, "disagree": 0}, "mean_difference": 0.425, "mean_absolute_difference_as_percent_of_the_mean_size": 5.6, "mean_absolute_difference_in_changes_between_members_as_percent_of_their_mean_size": 2.1}}}, {"quantity": "the lasting energy of the relaxed slab and of all that left it, in eV", "methods_and_checks": ["Single points in VASP on structures from one r²SCAN trajectory for each member, counted from the slab at rest and the projectile far away. All the methods share those structures, and what an impact leaves is partly chance, so their agreement doesn't make a jump between members a trend. No such energy has been checked against a measurement. The periodic cells are small, which can change what leaves and the damage. Such cells were tested against much larger ones with Ar, on a learned potential. Where either cell lost an atom off its top, both lost as many in about 70%. The counts of broken bonds differed by 28% of their mean. Bonds are judged by distance."], "members": [{"member": "15 eV", "note": "One k-point couples the damage to its periodic images, so each method's value includes +0.01 eV, by which a shifted 2×2 mesh changes r²SCAN's on the same structures. Its own record lists a doubt.", "r²SCAN": 1.74, "r²SCAN+rVV10": 1.7, "PBEsol": 1.47, "RPBE": 1.75}, {"member": "25 eV", "note": "One k-point couples the damage to its periodic images, so each method's value includes +0.04 eV, by which a shifted 2×2 mesh changes r²SCAN's on the same structures.", "r²SCAN": 2.4, "r²SCAN+rVV10": 2.35, "PBEsol": 1.9, "RPBE": 2.35}, {"member": "35 eV", "note": "One k-point couples the damage to its periodic images, so each method's value includes +0.14 eV, by which a shifted 2×2 mesh changes r²SCAN's on the same structures. Its own record lists a doubt.", "r²SCAN": 4.11, "r²SCAN+rVV10": 4.12, "PBEsol": 3.52, "RPBE": 3.82}, {"member": "50 eV", "note": "One k-point couples the damage to its periodic images, so each method's value includes +0.57 eV, by which a shifted 2×2 mesh changes r²SCAN's on the same structures. Its own record lists a doubt.", "r²SCAN": 7.8, "r²SCAN+rVV10": 7.71, "PBEsol": 6.84, "RPBE": 7.55}], "agreement": {"margin": 0.3, "all methods": {"on_each_member's_sign": {"agree": 4, "disagree": 0}, "on_each_pair's_order": {"agree": 6, "disagree": 0}}, "r²SCAN+rVV10 against r²SCAN": {"on_each_member's_sign": {"agree": 4, "disagree": 0}, "on_each_pair's_order": {"agree": 6, "disagree": 0}, "mean_difference": -0.0425, "mean_absolute_difference_as_percent_of_the_mean_size": 1.2, "mean_absolute_difference_in_changes_between_members_as_percent_of_their_mean_size": 1.6}, "PBEsol against r²SCAN": {"on_each_member's_sign": {"agree": 4, "disagree": 0}, "on_each_pair's_order": {"agree": 6, "disagree": 0}, "mean_difference": -0.58, "mean_absolute_difference_as_percent_of_the_mean_size": 14.5, "mean_absolute_difference_in_changes_between_members_as_percent_of_their_mean_size": 10.9}, "RPBE against r²SCAN": {"on_each_member's_sign": {"agree": 4, "disagree": 0}, "on_each_pair's_order": {"agree": 6, "disagree": 0}, "mean_difference": -0.145, "mean_absolute_difference_as_percent_of_the_mean_size": 3.7, "mean_absolute_difference_in_changes_between_members_as_percent_of_their_mean_size": 5.5}}}]}